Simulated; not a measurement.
{"series": "Sb at the grain boundaries of Mo (bcc)", "what_changes": "the boundary", "about": "These values are gathered from the members' own records, and the series may have further members that aren't given here. A pair of members is compared in the methods that have both. The methods disagree on it if two put it in opposite orders, each by more than any stated margin, and it's otherwise too close to tell if one is within that margin. Signs are counted likewise. A percentage is null where the mean size is within the margin. Agreement between methods doesn't show that they're right.", "quantities": [{"quantity": "segregation energy, in eV: the guest's lowest form at the boundary less its lowest in the bulk, so negative where it's bound", "methods_and_checks": ["r²SCAN relaxations, from a learned potential's search, with the other methods as single points on those structures, scaled to their own lattices. They're at 0 K, with one guest in a small periodic cell. In our tests on 14 cases in metals, twice the area moved the lowest segregation energy by 0.04 eV on average (6% of the mean size, and at most 0.20 eV), and the change in the work of separation by 0.05 eV on average (5% of the mean size, and at most 0.39 eV). Harder searches on other potentials found a form over 0.05 eV lower, in the bulk or at the boundary, in none of 40 random cases, and on the faces in 1 of 40. This sort missed its lab check, of segregation energies in metals. Differences between guests' enthalpies in one metal were off by 0.43 eV, or 139% of their measured size. The median of three of our higher-energy boundaries stood for a polycrystal. Ours is the lowest site's energy at 0 K, while a measurement is made hot, and averages over many sites."], "members": [{"member": "Σ3 (112)[1-10] symmetric tilt boundary", "r²SCAN": -0.32, "PBEsol": -0.3, "RPBE": -0.31}, {"member": "Σ3 (110) twist boundary", "r²SCAN": -0.2, "PBEsol": -0.19, "RPBE": -0.2}, {"member": "Σ5 (310)[001] symmetric tilt boundary", "r²SCAN": -0.81, "PBEsol": -0.82, "RPBE": -0.83}, {"member": "Σ13 (431)[-111] symmetric tilt boundary", "r²SCAN": -0.77, "PBEsol": -0.78, "RPBE": -0.78}, {"member": "Σ11 (332)[1-10] symmetric tilt boundary", "r²SCAN": -0.81, "PBEsol": -0.83, "RPBE": -0.83}, {"member": "Σ13 (510)[001] symmetric tilt boundary", "r²SCAN": -1.1, "PBEsol": -1.11, "RPBE": -1.1}, {"member": "Σ7 (321)[-111] symmetric tilt boundary", "r²SCAN": -0.97, "PBEsol": -0.99, "RPBE": -0.99}, {"member": "Σ3 (111)[1-10] symmetric tilt boundary", "r²SCAN": -1.19, "PBEsol": -1.03, "RPBE": -1.09}, {"member": "Σ17 (530)[001] symmetric tilt boundary", "r²SCAN": -0.87, "PBEsol": -0.89, "RPBE": -0.9}, {"member": "Σ9 (114)[1-10] symmetric tilt boundary", "r²SCAN": -1.09, "PBEsol": -1.1, "RPBE": -1.1}, {"member": "Σ19 (116)[1-10] symmetric tilt boundary", "r²SCAN": -1.21, "PBEsol": -1.19, "RPBE": -1.17}, {"member": "Σ5 (210)[001] symmetric tilt boundary", "r²SCAN": -0.77, "PBEsol": -0.73, "RPBE": -0.75}, {"member": "Σ9 (221)[1-10] symmetric tilt boundary", "r²SCAN": -1.12, "PBEsol": -1.11, "RPBE": -1.13}, {"member": "Σ5 (001) twist boundary", "r²SCAN": -0.82, "PBEsol": -0.74, "RPBE": -0.78}], "agreement": {"margin": 0.05, "all methods": {"on_each_member's_sign": {"agree": 14, "disagree": 0}, "on_each_pair's_order": {"agree": 71, "disagree": 3, "too_close_to_tell": 17}}, "PBEsol against r²SCAN": {"on_each_member's_sign": {"agree": 14, "disagree": 0}, "on_each_pair's_order": {"agree": 72, "disagree": 3, "too_close_to_tell": 16}, "mean_difference": 0.0171, "mean_absolute_difference_as_percent_of_the_mean_size": 3.7, "mean_absolute_difference_in_changes_between_members_as_percent_of_their_mean_size": 14.7}, "RPBE against r²SCAN": {"on_each_member's_sign": {"agree": 14, "disagree": 0}, "on_each_pair's_order": {"agree": 72, "disagree": 0, "too_close_to_tell": 19}, "mean_difference": 0.00643, "mean_absolute_difference_as_percent_of_the_mean_size": 2.7, "mean_absolute_difference_in_changes_between_members_as_percent_of_their_mean_size": 11.0}}}, {"quantity": "change in the ideal work of separation, in eV for each guest, when the boundary is parted into two free faces, with the guest in its lowest form on or just under either face", "methods_and_checks": ["r²SCAN relaxations, from a learned potential's search, with the other methods as single points on those structures, scaled to their own lattices. They're at 0 K, with one guest in a small periodic cell. In our tests on 14 cases in metals, twice the area moved the lowest segregation energy by 0.04 eV on average (6% of the mean size, and at most 0.20 eV), and the change in the work of separation by 0.05 eV on average (5% of the mean size, and at most 0.39 eV). Harder searches on other potentials found a form over 0.05 eV lower, in the bulk or at the boundary, in none of 40 random cases, and on the faces in 1 of 40. This sort passed its lab check, of the sign of a guest's effect on cohesion in metals. Most of those measurements are loose, and the size of the change is unchecked."], "members": [{"member": "Σ3 (112)[1-10] symmetric tilt boundary", "r²SCAN": -2.92, "PBEsol": -2.81, "RPBE": -2.77}, {"member": "Σ3 (110) twist boundary", "r²SCAN": -2.55, "PBEsol": -2.47, "RPBE": -2.42}, {"member": "Σ5 (310)[001] symmetric tilt boundary", "r²SCAN": -2.63, "PBEsol": -2.44, "RPBE": -2.46}, {"member": "Σ13 (431)[-111] symmetric tilt boundary", "r²SCAN": -2.56, "PBEsol": -2.42, "RPBE": -2.38}, {"member": "Σ11 (332)[1-10] symmetric tilt boundary", "r²SCAN": -2.53, "PBEsol": -2.42, "RPBE": -2.37}, {"member": "Σ13 (510)[001] symmetric tilt boundary", "r²SCAN": -2.41, "PBEsol": -2.22, "RPBE": -2.23}, {"member": "Σ7 (321)[-111] symmetric tilt boundary", "r²SCAN": -2.43, "PBEsol": -2.26, "RPBE": -2.22}, {"member": "Σ3 (111)[1-10] symmetric tilt boundary", "r²SCAN": -2.04, "PBEsol": -2.01, "RPBE": -1.98}, {"member": "Σ17 (530)[001] symmetric tilt boundary", "r²SCAN": -2.68, "PBEsol": -2.48, "RPBE": -2.48}, {"member": "Σ9 (114)[1-10] symmetric tilt boundary", "r²SCAN": -2.5, "PBEsol": -2.32, "RPBE": -2.31}, {"member": "Σ19 (116)[1-10] symmetric tilt boundary", "r²SCAN": -2.22, "PBEsol": -2.09, "RPBE": -2.08}, {"member": "Σ5 (210)[001] symmetric tilt boundary", "r²SCAN": -2.87, "PBEsol": -2.71, "RPBE": -2.7}, {"member": "Σ9 (221)[1-10] symmetric tilt boundary", "r²SCAN": -2.41, "PBEsol": -2.32, "RPBE": -2.24}, {"member": "Σ5 (001) twist boundary", "note": "The host's moves on the faces count from a stored cell, which moves by up to 0.5 Å with no guest.", "r²SCAN": -2.88, "PBEsol": -2.77, "RPBE": -2.7}], "agreement": {"margin": 0.05, "all methods": {"on_each_member's_sign": {"agree": 14, "disagree": 0}, "on_each_pair's_order": {"agree": 74, "disagree": 0, "too_close_to_tell": 17}}, "PBEsol against r²SCAN": {"on_each_member's_sign": {"agree": 14, "disagree": 0}, "on_each_pair's_order": {"agree": 74, "disagree": 0, "too_close_to_tell": 17}, "mean_difference": 0.135, "mean_absolute_difference_as_percent_of_the_mean_size": 5.3, "mean_absolute_difference_in_changes_between_members_as_percent_of_their_mean_size": 20.3}, "RPBE against r²SCAN": {"on_each_member's_sign": {"agree": 14, "disagree": 0}, "on_each_pair's_order": {"agree": 78, "disagree": 0, "too_close_to_tell": 13}, "mean_difference": 0.164, "mean_absolute_difference_as_percent_of_the_mean_size": 6.4, "mean_absolute_difference_in_changes_between_members_as_percent_of_their_mean_size": 13.5}}}]}